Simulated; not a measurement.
{"formula": "Sc4RuRh3", "space_group": "I4/mmm", "property": "plasma frequency and Fermi velocity", "method": {"name": "r²SCAN", "program": "The DFT code and BoltzTraP2 26.3.1", "known_error": "In our tests on 28 metals, its plasma frequencies missed the measured ones by 13% in the median and were mostly too high, most of all in the magnets Fe and FeSn, at 1.7 and 2.6 times the measured."}, "notes": ["BoltzTraP2 interpolated the bands from 338 irreducible k-points. The sums over the Fermi surface are at 300 K, without spin–orbit coupling. The plasma frequency is Drude's, unscreened. All electrons are taken to have one mean free path λ, which isn't calculated. Correlations that make electrons heavier are left out."], "caution": "The crystal's structure or ground state is in some doubt; see the notes after the results.", "structure": {"cell": {"a": 4.531, "c": 12.81}, "sites": [["Sc", "8g", 0, 0.5, 0.1236], ["Ru", "2a", 0, 0, 0], ["Rh", "2b", 0, 0, 0.5], ["Rh", "4e", 0, 0, 0.25]], "relaxed_in": "r²SCAN", "starting_structure": "a guess, made by putting other elements into another crystal's structure, and relaxing or resizing it with learned potentials"}, "values": {"plasma_frequency_eV": 4.77, "rms_fermi_velocity_1e5_m_per_s": 6.98, "resistivity_times_mean_free_path_1e-16_ohm_m2": 16.3, "lowest_plasma_frequency_eV": 4.66, "highest_plasma_frequency_eV": 4.83, "resistivity_times_mean_free_path_along_best_axis_1e-16_ohm_m2": 15.8, "resistivity_times_mean_free_path_along_worst_axis_1e-16_ohm_m2": 17.4}, "ground_state": {"method": "r²SCAN", "program": "dft", "energy_above_hull_meV_per_atom": 0, "magnetic_order": "none"}, "notes_on_the_results": {"notes": ["The plasma frequency is 4.83 eV in the ab plane and 4.66 along c, with a root mean square of 4.77. On their own k-mesh, these sums have 0.29 states per eV and atom at the Fermi level.", "The resistivity times λ is 15.8 × 10⁻¹⁶ Ω m² in the ab plane and 17.4 along c, with a harmonic mean of 16.3.", "The remaining notes are on the crystal's structure and ground state.", "Learned potentials relaxed some other structures of this formula and put them higher, and DFT didn't calculate them, so one may still be lower."]}, "run_times": {"this_property": ["r²SCAN single point with band energies, 2 runs (8 atoms, 400 k-points): 12 s (bands at 65 k-points) and 17 s (bands at 153 k-points) on 4 vCPUs (AMD EPYC).", "r²SCAN single point with band energies, 3 runs (8 atoms, 400 k-points): from 9 s (bands at 338 k-points) to 15 s (bands at 320 k-points) on 16 vCPUs (AMD EPYC), summing to 36 s.", "BoltzTraP2, band interpolation and Boltzmann transport, 3 runs (8 atoms, 7 bands): from 9 s (153 irreducible k-points) to 12 s (338 irreducible k-points) on 4 vCPUs (AMD EPYC), summing to 33 s.", "Together these used 14 vCPU-minutes."]}}